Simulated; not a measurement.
{"series": "Pairs of C on a site of Si with a defect on a site of C in 4H-SiC, at the charge +2", "what_changes": "the partner", "about": "These values are gathered from the members' own records, and the series may have further members that aren't given here. A pair of members is compared in the methods that have both. The methods disagree on it if two put it in opposite orders, each by more than any stated margin, and it's otherwise too close to tell if one is within that margin. Signs are counted likewise. A percentage is null where the mean size is within the margin. Agreement between methods doesn't show that they're right.", "quantities": [{"quantity": "the relaxation volume with the Fermi level tied to the conduction band's edge, in Å³", "methods_and_checks": ["Plane-wave PAW DFT, from supercells' stresses, with each method on its own lattice. Against measurements, and as a share of their mean size, HSE06 missed the volumes of 12 dopants in Si, Ge, GaAs and diamond by 20% on average, the pressure shifts of 16 levels in Si, Ge, GaAs and InP by 19%, and the traceless dipoles of 6 defects in Si and diamond by 26%, with every clear sign right. Most of those levels' shifts are largely the band's own. No other host was checked, and so no oxide or nitride."], "members": [{"member": "Cl on a site of C", "HSE06": 2.7, "DD-r²SCAN": 3.1, "r²SCAN": 3.2}, {"member": "F on a site of C", "HSE06": -3.0, "DD-r²SCAN": -2.8, "r²SCAN": -2.8}, {"member": "O on a site of C", "HSE06": -8.0, "DD-r²SCAN": -7.8, "r²SCAN": -7.7}], "agreement": {"margin": 0.7, "all methods": {"on_each_member's_sign": {"agree": 3, "disagree": 0}, "on_each_pair's_order": {"agree": 3, "disagree": 0}}, "DD-r²SCAN against HSE06": {"on_each_member's_sign": {"agree": 3, "disagree": 0}, "on_each_pair's_order": {"agree": 3, "disagree": 0}, "mean_difference": 0.267, "mean_absolute_difference_as_percent_of_the_mean_size": 5.8, "mean_absolute_difference_in_changes_between_members_as_percent_of_their_mean_size": 1.9}, "r²SCAN against HSE06": {"on_each_member's_sign": {"agree": 3, "disagree": 0}, "on_each_pair's_order": {"agree": 3, "disagree": 0}, "mean_difference": 0.333, "mean_absolute_difference_as_percent_of_the_mean_size": 7.3, "mean_absolute_difference_in_changes_between_members_as_percent_of_their_mean_size": 2.8}}}]}